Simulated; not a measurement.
{"material": "P6₃/mmc TaS₂(0001) on R-3 MgPSe₃(0001)", "family": "metals on semiconductors and insulators", "design": {"substrate": "MgPSe3", "film": "TaS2", "fit": 1}, "method": "One abrupt interface between two stoichiometric slabs in vacuum, at 0 K, with the film strained to the substrate. Each crystal was relaxed beforehand in r²SCAN+rVV10 in VASP. The learned potential PET-MAD ranked its faces and endings, and with D3 chose the arrangement, and but for a ferromagnet set the film's thinning and inner displacements and each slab's far face, which DFT holds as they are. r²SCAN+rVV10 in our DFT code (PAW, 480 eV, dipole correction) relaxed up to 6 Å on each side of the interface, and the same atoms of each slab alone, for up to three pairs of endings. The values are those of the pair with the highest work of separation less what its two cuts cost in the potential. Band edges are those of the unstrained bulk crystals in HSE06, plus any spin–orbit shift from r²SCAN in VASP, lined up by the atoms' potentials in each slab's middle, and followed to the interface along any field there.", "check_against_measurements": {"summary": "The barriers were compared with published measurements on 249 pairs, whatever face was measured and with a pair's two barriers related by its measured gap, and were 0.45 eV off for electrons and 0.53 for holes (root mean square), with the largest misses on wide gaps. Their differences between two substrates under one metal beat predicting none, though for electrons only narrowly without the gaps of over 5 eV, but those between two metals on one substrate didn't: they were 0.44 eV off against 0.38, though 70% of those measured at 0.2 eV or more had the right sign. The works were compared with those of 62 pairs, mostly from liquid drops on ceramics or glass and then raised by 28% (the median by which the solid metals' calculated surface energies exceed their liquids' measured surface tensions), and were 0.76 J/m² too high on average, most of all on nitrides, SiC and diamond, and their differences were worse than predicting none (1.04 against 0.54 J/m²). The dipole is unchecked. Where two metals' barriers were calculated to differ by 0.65 eV or more, the measured difference was typically a third of that, so a ranking of metals is the calculation's, and may not hold in real contacts. The 25 electron barriers that were calculated at 0.6 eV or less, with 1.5 eV or more for holes, were 0.5 eV too low on average. About a fifth of the library was added after this comparison: most of its magnets, ordered alloys and semimetals, every crystal of over 24 atoms, and those with Pr, Nd or a noble gas. Eleven electron barriers with those metals, seven of them Cr's, were then 0.77 eV off, or 0.43 without Cr on BN, which was 2.2 eV too low. Three more were stopped unfinished.", "properties": {"electron barrier": {"bar": "missed, with an error in a change of substrate of 0.63 eV, against a bar of 0.40 and 1.31 for predicting no change", "least_change_taken_as_resolved": "0.65 eV"}, "hole barrier": {"bar": "missed, with an error in a change of substrate of 0.80 eV, against a bar of 0.40 and 1.71 for predicting no change", "least_change_taken_as_resolved": "0.8 eV"}}, "failed": {"a barrier's change between two metals on one substrate": "an error of 0.44 eV, against a bar of 0.40 and 0.38 for predicting no change", "work of separation": "an error in a change of 1.04 J/m², against a bar of 0.45 and 0.54 for predicting no change"}}, "known_limit": "Against measurements of liquid metals on crystals with a gap, this method's works of separation did worse than predicting no change. They are those of ideal, clean faces, and can be many times the measured ones, above all on diamond, SiC and nitrides. Our DFT code often warns that a k-mesh, which is shifted off Γ, lacks the crystal's symmetry. For 107 bulk crystals with that warning, the HSE06 gaps were within 0.1 eV of VASP's. Its effect on the slabs is untested.", "warnings": ["Nothing tests whether the two crystals would react, or whether this interface could be grown. Other faces, endings or oxygen contents can give very different values."], "substrate": {"formula": "MgPSe3", "space_group": "R-3", "lattice_lengths_A": [6.392, 6.392, 20.19], "face": "(0001)", "cells_in_the_ending": 1, "outer_planes_before_relaxing": "Se₃, P at 0.6 Å, Mg₂ at 1.7 Å, P at 2.8 Å", "hse06_gap_eV": 3.0, "spin_orbit_coupling_included": true, "bare_ionisation_energy_eV": 6.61, "bare_electron_affinity_eV": 3.61}, "film": {"formula": "TaS2", "space_group": "P6_3/mmc", "lattice_lengths_A": [3.322, 3.322, 12.152], "face": "(0001)", "cells_in_the_ending": 1, "outer_planes_before_relaxing": "S, Ta at 1.6 Å", "bare_work_function_eV": 6.03}, "fit": "4 cells of TaS₂(0001) on 1 of MgPSe₃(0001), with [2-1-10] along [1-210], in 35.4 Å² and 54 atoms; the film is strained by −3.8% and −3.8% in the plane and +2.9% along its normal", "values": {"electron_barrier_eV": 2.25, "hole_barrier_eV": 0.75, "work_of_separation_J_per_m2": 0.29, "shortest_distance_across_A": 3.46, "interface_dipole_eV": 0.17}, "standard_errors": {}, "definitions": {"electron_barrier_eV": "The substrate's conduction edge less the Fermi level.", "hole_barrier_eV": "The Fermi level less the substrate's valence edge.", "work_of_separation_J_per_m2": "The energy to part the interface into two relaxed slabs, with the film still strained.", "shortest_distance_across_A": "The shortest distance between an atom of the substrate and one of the film.", "interface_dipole_eV": "How far joining raises the film's levels against the substrate's, from where a common vacuum level puts them."}, "search": ["the learned potential PET-MAD, with D3's dispersion, relaxed 32 placings, and has a work of separation of 0.34 J/m² for this one", "MgPSe₃ ends, before relaxing and in one cell of its face, in Se₃, P at 0.6 Å, Mg₂ at 1.7 Å, P at 2.8 Å", "TaS₂ ends, before relaxing and in one cell of its face, in S, Ta at 1.6 Å"], "other_endings": [], "bonding": "shortest distance across 3.46 Å (S–Se, the film's atom first); contacts within 1.17 times their covalent radii and 0.7 Å of both atoms' shortest: none", "structure": {"cell_A": [[6.392, 0.0, 0.0], [-3.196, 5.535, 0.0], [0.0, 0.0, 43.2]], "symbols": "Se Se Se P Mg Mg P Se Se Se Se Se Se P Mg Mg P Se Se Se Se Se Se P Mg Mg P Se Se Se S Ta S S Ta S S Ta S S Ta S S Ta S S Ta S S Ta S S Ta S", "substrate_atoms": 30, "positions_from_the_learned_potential_A": [[4.24, 3.67, 6.85], [4.25, 0.02, 6.85], [1.08, 1.84, 6.85], [3.19, 1.84, 7.46], [-0.0, 3.69, 8.56], [6.39, 0.0, 8.58], [3.2, 1.85, 9.67], [2.15, 0.02, 10.27], [2.13, 3.67, 10.27], [5.3, 1.86, 10.28], [1.04, 1.84, 13.56], [-2.12, 3.72, 13.56], [1.09, 5.51, 13.56], [0.0, 0.0, 14.16], [3.2, 1.85, 15.25], [0.0, 3.69, 15.3], [3.2, 5.54, 16.38], [2.16, 3.7, 16.98], [5.32, 1.82, 16.98], [2.11, 0.02, 16.98], [1.06, 5.53, 20.26], [1.07, 1.88, 20.26], [-2.1, 3.69, 20.26], [0.01, 3.7, 20.86], [0.01, 0.01, 21.97], [3.2, 1.86, 21.99], [0.01, 3.7, 23.07], [-1.03, 1.88, 23.68], [-1.05, 5.52, 23.68], [2.11, 3.71, 23.68], [-1.5, 4.72, 36.35], [0.1, 0.1, 34.75], [-1.5, 4.72, 33.16], [3.31, 3.77, 30.16], [0.11, 0.08, 28.58], [3.31, 3.77, 26.98], [1.7, 4.72, 36.35], [3.29, 0.1, 34.75], [1.7, 4.72, 33.16], [0.11, 3.77, 30.16], [3.3, 0.08, 28.57], [0.11, 3.77, 26.97], [0.1, 1.95, 36.35], [-1.5, 2.87, 34.75], [0.1, 1.95, 33.16], [4.9, 1.0, 30.17], [-1.49, 2.85, 28.57], [4.89, 0.99, 26.98], [3.29, 1.95, 36.35], [1.7, 2.87, 34.75], [3.3, 1.95, 33.16], [1.7, 1.01, 30.16], [1.7, 2.85, 28.57], [1.7, 1.01, 26.98]], "relaxed_positions_A": [[4.24, 3.67, 6.85], [4.25, 0.02, 6.85], [1.08, 1.84, 6.85], [3.19, 1.84, 7.46], [-0.0, 3.69, 8.56], [6.39, 0.0, 8.58], [3.2, 1.85, 9.67], [2.15, 0.02, 10.27], [2.13, 3.67, 10.27], [5.3, 1.86, 10.28], [1.04, 1.84, 13.56], [-2.12, 3.72, 13.56], [1.09, 5.51, 13.56], [0.0, 0.0, 14.16], [3.2, 1.85, 15.25], [0.0, 3.69, 15.3], [3.2, 5.54, 16.38], [2.16, 3.7, 16.98], [5.32, 1.82, 16.98], [2.11, 0.02, 16.98], [1.06, 5.54, 20.26], [1.08, 1.88, 20.26], [-2.1, 3.69, 20.26], [0.01, 3.7, 20.86], [0.02, 0.01, 21.97], [3.21, 1.86, 21.99], [0.02, 3.7, 23.07], [-1.03, 1.88, 23.68], [-1.04, 5.52, 23.69], [2.12, 3.71, 23.69], [-1.5, 4.7, 36.34], [0.1, 0.09, 34.74], [-1.49, 4.7, 33.15], [3.3, 3.77, 30.18], [0.1, 0.08, 28.59], [3.31, 3.76, 26.99], [1.7, 4.7, 36.34], [3.3, 0.09, 34.74], [1.7, 4.7, 33.15], [0.1, 3.77, 30.18], [3.29, 0.08, 28.59], [0.1, 3.76, 26.98], [0.1, 1.93, 36.34], [-1.5, 2.85, 34.74], [0.1, 1.94, 33.15], [4.89, 1.0, 30.18], [-1.5, 2.84, 28.58], [4.89, 0.99, 27.0], [3.3, 1.93, 36.34], [1.7, 2.85, 34.74], [3.3, 1.94, 33.15], [1.7, 1.0, 30.18], [1.7, 2.85, 28.58], [1.7, 1.01, 26.99]], "largest_force_eV_per_A": 0.018}, "run_times": ["structure search with the learned potential PET-MAD and D3 (54 atoms): 120 s on 16 vCPUs (Intel Xeon).", "r²SCAN+rVV10 potentials and edges of a bulk crystal in our DFT code (10 atoms): 7 s on 16 vCPUs (AMD EPYC).", "HSE06 band edges of a bulk crystal in our DFT code (10 atoms): 19 s on 16 vCPUs (Intel Xeon).", "r²SCAN+rVV10 relaxation of a slab in our DFT code, 3 runs (24 to 54 atoms): 20 to 105 s each on 16 vCPUs (AMD EPYC, Intel Xeon).", "r²SCAN+rVV10 single point of a slab in our DFT code, 3 runs (24 to 54 atoms): 28 to 85 s each on 16 vCPUs (AMD EPYC)."]}